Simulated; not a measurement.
{"material": "amorphous As₃₃Ge₁₃Te₅₄", "family": "chalcogenide glasses", "design": {"Ge": 13, "As": 33, "Sb": 0, "Si": 0, "Ga": 0, "chalcogens": {"Te": 100}}, "nominal_atomic_percent": {"As": 33, "Ge": 13, "Te": 54.0}, "method": "One small cell of this glass, which a learned potential quenched from the melt. r²SCAN-D3 in the DFT code relaxed the atoms without spin, in a cell whose volume the potential had set, and HSE06 was run on the result. A gap lies between a cell's highest filled and lowest empty levels at Γ. The gap without tail states leaves about four orbitals per hundred atoms out of each band. The formation energy is from the elements' crystals, with no correction. The quench is many orders of magnitude faster than any real melt's, and the glass has no hydrogen or pores, so a deposited film may be denser or lighter. This composition may crystallise or unmix when it is really melted. In tests r²SCAN-D3 lowered the potential's resting cells by 20 to 75 meV/atom, so the potential's structures are approximate.", "check_against_measurements": "None of these values has been checked against measurements.", "atoms_in_the_cell": {"As": 26, "Ge": 11, "Te": 43}, "shows_crystalline_order": false, "formation_energy_ev_per_atom": 0.09, "r2scan_gap_ev": 0.237, "r2scan_gap_without_tail_states_ev": 0.993, "hse06_gap_ev": 0.372, "hse06_gap_without_tail_states_ev": 1.322, "relaxation": {"converged": true, "steps": 9, "energy_change_ev": -1.659, "largest_force_left_ev_per_angstrom": 0.032}, "structure_from_the_learned_potential": {"cubic_cell_side_angstrom": 13.787, "positions_angstrom": {"As": [[9.226, 12.794, 4.181], [11.352, 0.257, 9.88], [7.043, 13.014, 7.051], [7.784, 4.023, 3.631], [5.385, 0.159, 11.125], [1.146, 1.472, 3.791], [8.925, 8.246, 8.191], [2.06, 3.631, 7.05], [7.497, 6.195, 8.033], [2.831, 1.025, 2.007], [6.958, 9.688, 8.684], [1.08, 0.125, 0.49], [11.566, 8.164, 0.219], [6.235, 2.505, 11.332], [6.582, 10.03, 6.226], [8.3, 5.508, 10.339], [2.982, 8.006, 11.89], [9.448, 3.337, 1.902], [1.783, 13.091, 4.849], [3.778, 12.952, 3.344], [10.307, 0.655, 7.661], [8.315, 2.276, 5.351], [7.09, 0.16, 4.751], [13.168, 0.606, 2.271], [7.966, 0.989, 8.519], [9.74, 7.55, 10.468]], "Ge": [[3.373, 11.019, 1.863], [0.7, 6.148, 13.267], [8.086, 7.113, 0.26], [12.861, 2.863, 1.312], [2.937, 3.103, 10.674], [1.965, 7.061, 9.826], [5.65, 7.592, 8.882], [0.711, 10.568, 10.195], [13.717, 0.465, 9.022], [5.203, 10.745, 0.121], [5.688, 8.536, 2.973]], "Te": [[12.636, 5.83, 6.702], [3.929, 4.435, 3.725], [8.571, 4.599, 13.419], [10.531, 1.302, 4.219], [3.425, 7.173, 7.646], [4.445, 13.24, 7.506], [1.403, 3.879, 0.788], [11.721, 4.488, 2.976], [13.655, 2.131, 6.996], [5.938, 2.739, 2.324], [13.507, 8.294, 9.428], [11.835, 5.817, 12.829], [1.077, 11.293, 0.645], [8.133, 0.996, 0.911], [0.654, 11.981, 7.988], [10.009, 11.993, 6.626], [5.652, 6.715, 1.145], [11.625, 2.361, 12.836], [0.372, 9.278, 5.584], [10.922, 11.462, 9.844], [3.93, 2.368, 5.605], [10.566, 13.718, 13.708], [5.022, 3.198, 9.099], [1.804, 0.746, 10.844], [7.812, 13.094, 10.562], [12.752, 11.358, 12.0], [10.281, 3.922, 9.551], [8.367, 8.982, 12.161], [5.225, 13.415, 13.683], [3.128, 8.872, 3.316], [5.305, 6.886, 11.345], [9.79, 7.74, 2.125], [10.058, 4.56, 6.876], [0.914, 4.708, 10.293], [6.869, 10.726, 2.25], [0.075, 7.898, 1.475], [1.344, 5.243, 5.076], [13.602, 11.532, 4.048], [6.638, 7.569, 5.179], [3.25, 10.436, 10.933], [4.031, 10.677, 6.505], [11.728, 8.031, 5.313], [4.285, 3.393, 12.891]]}}, "structure_relaxed_by_dft": {"cubic_cell_side_angstrom": 13.787, "positions_angstrom": {"As": [[9.368, 12.811, 4.232], [11.247, 0.225, 9.816], [6.963, 13.107, 6.908], [7.679, 4.073, 3.444], [5.359, 0.194, 11.136], [1.179, 1.31, 3.779], [8.812, 8.183, 8.173], [1.942, 3.604, 6.948], [7.471, 6.072, 8.065], [2.946, 0.932, 2.048], [6.883, 9.631, 8.744], [1.132, 0.186, 0.48], [11.652, 8.245, 0.521], [6.08, 2.549, 11.451], [6.557, 10.157, 6.353], [8.403, 5.519, 10.307], [2.965, 8.074, 11.881], [9.337, 3.356, 1.772], [1.757, 12.873, 4.803], [3.769, 12.799, 3.335], [10.231, 0.62, 7.591], [8.357, 2.368, 5.172], [7.181, 0.215, 4.579], [13.181, 0.465, 2.269], [7.891, 1.065, 8.384], [9.894, 7.53, 10.415]], "Ge": [[3.542, 11.01, 1.65], [0.85, 6.308, 13.502], [8.253, 7.063, 0.444], [12.772, 2.7, 1.327], [2.746, 3.154, 10.662], [1.975, 7.063, 9.852], [5.653, 7.483, 8.968], [0.836, 10.672, 10.11], [13.629, 0.447, 8.91], [5.54, 10.538, 0.09], [5.729, 8.655, 3.085]], "Te": [[12.544, 6.056, 6.757], [3.977, 4.616, 3.917], [8.556, 4.609, 13.383], [10.59, 1.342, 4.17], [3.445, 7.074, 7.672], [4.409, 13.43, 7.552], [1.252, 3.835, 0.878], [11.493, 4.542, 2.678], [13.585, 2.065, 6.833], [5.709, 2.769, 2.312], [13.599, 8.372, 9.426], [12.025, 6.125, 12.816], [1.183, 11.369, 0.545], [7.956, 0.768, 0.815], [0.598, 11.985, 7.871], [10.131, 11.969, 6.651], [5.764, 6.867, 1.233], [11.631, 2.086, 12.81], [0.506, 9.226, 5.448], [11.001, 11.418, 9.97], [3.935, 2.308, 5.586], [10.498, 13.583, 13.725], [4.918, 3.163, 9.154], [1.549, 0.856, 10.84], [7.789, 13.23, 10.458], [12.912, 11.353, 12.01], [10.269, 3.899, 9.4], [8.694, 8.874, 12.346], [5.526, 13.316, 13.7], [3.115, 8.869, 3.131], [5.272, 6.944, 11.479], [9.806, 7.643, 2.413], [10.259, 4.503, 6.699], [0.773, 4.748, 10.225], [7.024, 10.771, 2.348], [0.092, 7.825, 1.837], [1.249, 4.981, 4.779], [13.555, 11.424, 3.91], [6.366, 7.671, 5.398], [3.354, 10.425, 10.695], [3.967, 10.803, 6.619], [11.624, 8.551, 5.961], [3.993, 3.23, 12.955]]}}, "run_times": ["a learned potential's quench at 0.5 K/ps in LAMMPS, 4 melts to a run, 4 runs (400 atoms): 5,021 to 6,317 s each on 4 vCPUs (AMD EPYC).", "a learned potential's quench of 6 small cells in LAMMPS (79 atoms): 170 s on 4 vCPUs (AMD EPYC).", "r²SCAN-D3 relaxation, 6 runs (78 to 80 atoms): 179 to 498 s each on 16 vCPUs (AMD EPYC, Intel Xeon).", "r²SCAN-D3 single point, 6 runs (78 to 80 atoms): 12 to 29 s each on 16 vCPUs (Intel Xeon).", "HSE06 single point, 6 runs (78 to 80 atoms): 27 to 99 s each on 16 vCPUs (AMD EPYC, Intel Xeon)."]}